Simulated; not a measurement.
{"property": "local vibrational modes of a defect", "host": "α-quartz SiO₂", "formula": "SiO2", "defect": "B on a site of Si paired with S on a site of O", "symbol": "B_Si–S_O", "charge": "0", "space_group_of_the_host": "P3_221", "series": ["Local modes of B on a site of Si paired with another defect, in α-quartz SiO₂", "Local modes of B_Si–S_O in α-quartz SiO₂, by charge", "Local modes of B_Si–S_O(0) across hosts"], "method": "Every value is calculated by DFT, and not measured, in the plane-wave PAW program VASP 6.6.1, and is in the meta-GGA r²SCAN unless it's under another method's name. The cell has 72 sites, on the lattice of r²SCAN in our DFT code, with one mean-value k-point, a cutoff of 500 eV and the PAW files B_GW, O_GW_new, S_GW and Si. Each run began with a rough one in PBEsol. The form and spin that it starts from were the lowest at this charge in HSE06, in a search of many sites, shapes and spins in our DFT code, on an earlier build, in which this charge is stable for some Fermi levels. That leaves out states whose carrier spreads into the host's bands. Such a search misses a lower form in about 4% of cases. r²SCAN relaxed that start, and moved the light atom (B#1) by ±0.02 Å along three axes. The other force constants began as the perfect supercell's in r²SCAN, with guessed springs for new bonds. Those that a local mode needs were then calculated, by further moves along it, until at least 95% of it lay along calculated moves. That analysis is by our own code. To compare methods, the screened hybrid HSE06 and the GGAs PBEsol and RPBE were each set to relax the defect in that cell, and to move it there along the highest of those modes, up to three (only the highest of a degenerate set), allowing for a small change in their shape. All keep that one lattice. Each method's own would change its values. There is no dispersion term, spin–orbit coupling, temperature or zero-point expansion of the lattice.", "lab_check": "For modes of heavier atoms, r²SCAN passed a check against 45 measured lines in semiconductors, with none in an oxide. It found no mode for one. Its harmonic values of the rest were 2.0% off on average and 9% at worst, and its changes between defects in one host were 8% off, with the right sign in 269 of the 270 that were over 3%. HSE06 was about 2% off, and PBEsol and RPBE 3 to 4% too low. Over both H and heavier atoms, 45 isotope shifts were 4.6% off. Most of the measured lines were read in abstracts, reviews and tables, and no mode in a gap of the host's bands was among them.", "known_error": "In 95 defects in oxides, nitrides and other crystals with wide gaps, a cell of about twice this size changed local modes by 0.5% on average and 2.6% at most, but for one that relaxed otherwise. A 2×2×2 k-mesh changed those of about 120 defects by 0.2% on average and 3% at most. Harder PAW files at 950 eV changed 115 defects' modes by 0.5% on average and 7% at most. Moving every atom changed three defects' by at most 0.2%. A mode near a band's edge can count as local in one cell and not in another, and one can be missed if it's weakly localised, above all in a gap, or if it lies mostly on a displaced neighbour. Under 1,000 cm⁻¹ HSE06's values, which come from its forces, are now and then rough. ", "definitions": "A local mode here lies outside the perfect crystal's phonon bands (over 1% above their top, or in a gap and 2.5% clear of them), and has at least 30% of its kinetic energy on the light atoms and their neighbours. The defect's other atoms may have modes of their own, which are given apart, and only where they were calculated and lie over 2% above the bands. The point group is that of the atoms within about 3 Å of the defect, to 0.05 Å. Modes that it makes degenerate are given as one, at their mean, since the cell's shape and its k-points can split them, and can lower the point group too. Wavenumbers are harmonic unless they're called anharmonic, and are for each element's commonest isotope. Whether a mode shows in infrared absorption or Raman scattering isn't calculated. A light atom's force constants and own wavenumbers are with every other atom held, along its three principal axes, and aren't lines of a spectrum. Its quartiles are those of the wavenumbers among which its kinetic energy along that axis is shared once all atoms move. Inside the host's bands these are rough, since they rest mostly on the perfect crystal's force constants, and are no sharp lines. A small v is a vacancy.", "notes": ["PBEsol has no values, as by our test it relaxed to another structure, or put the unpaired electrons elsewhere.", "RPBE has no values, as by our test it relaxed to another structure, or put the unpaired electrons elsewhere."], "structure_in_r²SCAN": {"shape": "One S lies 0.59 Å from a 2-fold site of O, with 1 Si at 2.09 Å and 1 B at 2.51 Å. One B lies 0.71 Å from a 4-fold site of Si, with 3 O at 1.37 to 1.38 Å. Those two atoms are 2.51 Å apart.", "point_group": "C1", "atoms_Å": {"B#1": "0.000 0.000 0.000", "O#2": "0.562 0.852 0.919", "O#3": "-0.389 -1.264 0.392", "O#4": "-0.456 0.494 -1.205", "S#5": "2.144 -1.031 -0.791", "Si#6": "-0.991 -2.166 1.575", "Si#7": "-1.791 0.115 -2.035", "Si#8": "1.523 2.002 1.493"}, "largest_force_left_eV/Å": 0.008}, "electrons_in_r²SCAN": {"net_spin_μB": 1, "moments_in_the_atoms'_spheres_μB": {"S#5": 0.53}, "least_gap_within_one_spin_at_the_k_point_eV": 1.15, "energies_of_other_net_spins_above_it_unrelaxed_eV": {"3 μB": 6.26}}, "top_of_the_host's_phonon_bands_in_r²SCAN": "1226 cm⁻¹, from the force constants of a perfect cell of 144 sites. Those lack the long-range field of the longest longitudinal optical waves, which may lie higher, or in a gap. Without that field a gap among the optical bands can also close, and a mode in it then isn't listed.", "local_modes": [{"r²SCAN_wavenumber_cm⁻¹": 1327, "degeneracy": 1, "lies": "8% above the host's phonon bands", "motion": "It mainly stretches O#2–B#1.", "shares_of_its_kinetic_energy": {"B#1": 0.45, "O#2": 0.34, "O#4": 0.03}, "moves_for_a_longest_of_1": {"B#1": "-0.51 -0.53 -0.68", "O#2": "0.34 0.49 0.42", "O#3": "0.07 0.14 -0.06", "O#4": "0.12 -0.04 0.18", "Si#8": "-0.05 -0.04 -0.02"}, "changes_of_bonds_with_those_moves": {"B#1–O#2": 1.71, "B#1–O#3": -0.6, "B#1–O#4": -0.78}, "direction_of_B#1's_move": "47° from the c axis", "isotopes_in_r²SCAN": [{"change": "¹⁰B in place of ¹¹B at B#1", "wavenumber_cm⁻¹": 1358, "shift_cm⁻¹": 30.8}, {"change": "¹⁸O in place of ¹⁶O at O#2", "wavenumber_cm⁻¹": 1305, "shift_cm⁻¹": -22.4}], "by_method_cm⁻¹": {"r²SCAN": 1327, "HSE06": 1354}, "methods'_range_as_%_of_their_mean": 2.0}, {"r²SCAN_wavenumber_cm⁻¹": 1303, "degeneracy": 1, "lies": "6% above the host's phonon bands", "shares_of_its_kinetic_energy": {"B#1": 0.47, "O#3": 0.25, "O#4": 0.09}, "moves_for_a_longest_of_1": {"B#1": "0.01 0.78 -0.63", "O#3": "-0.20 -0.49 0.29", "O#4": "0.17 -0.11 0.31"}, "changes_of_bonds_with_those_moves": {"B#1–O#3": 1.48, "B#1–O#4": -1.19}, "direction_of_B#1's_move": "51° from the c axis", "isotopes_in_r²SCAN": [{"change": "¹⁰B in place of ¹¹B at B#1", "wavenumber_cm⁻¹": 1334, "shift_cm⁻¹": 31.7}, {"change": "¹⁸O in place of ¹⁶O at O#3", "wavenumber_cm⁻¹": 1287, "shift_cm⁻¹": -15.6}], "by_method_cm⁻¹": {"r²SCAN": 1303, "HSE06": 1329}, "methods'_range_as_%_of_their_mean": 2.0}, {"r²SCAN_wavenumber_cm⁻¹": 940, "degeneracy": 1, "lies": "in the gap between the host's phonon bands, from 861 to 1062 cm⁻¹", "shares_of_its_kinetic_energy": {"O#4": 0.23, "B#1": 0.18, "Si#6": 0.18, "Si#7": 0.16, "O#3": 0.16}, "moves_for_a_longest_of_1": {"B#1": "0.16 0.87 -0.46", "O#2": "0.11 -0.01 0.19", "O#3": "0.30 0.38 -0.60", "O#4": "-0.77 -0.44 -0.31", "Si#6": "-0.26 -0.35 0.44", "Si#7": "0.51 0.17 0.26", "Si#8": "-0.10 -0.10 -0.08"}, "changes_of_bonds_with_those_moves": {"B#1–O#2": -0.14, "B#1–O#3": 0.37, "B#1–O#4": -0.3}, "isotopes_in_r²SCAN": [{"change": "¹⁰B in place of ¹¹B at B#1", "wavenumber_cm⁻¹": 947, "shift_cm⁻¹": 7.6}], "by_method_cm⁻¹": {"r²SCAN": 940, "HSE06": 950}, "methods'_range_as_%_of_their_mean": 1.1}, {"r²SCAN_wavenumber_cm⁻¹": 908, "degeneracy": 1, "lies": "in the gap between the host's phonon bands, from 861 to 1062 cm⁻¹, but so near them that the longest longitudinal optical waves, which the cell lacks, may reach it", "shares_of_its_kinetic_energy": {"Si#8": 0.21, "B#1": 0.21, "Si#7": 0.15, "O#2": 0.15, "O#4": 0.1, "O#3": 0.05, "Si#6": 0.04}, "moves_for_a_longest_of_1": {"B#1": "-0.49 -0.56 -0.67", "O#2": "-0.45 -0.51 -0.13", "O#3": "-0.05 -0.05 0.41", "O#4": "-0.48 -0.05 -0.27", "Si#6": "0.11 0.15 -0.22", "Si#7": "0.41 0.06 0.33", "Si#8": "0.39 0.44 0.24"}, "changes_of_bonds_with_those_moves": {"B#1–O#2": 0.41, "B#1–O#3": -0.28, "B#1–O#4": -0.17}, "direction_of_B#1's_move": "48° from the c axis", "isotopes_in_r²SCAN": [{"change": "¹⁰B in place of ¹¹B at B#1", "wavenumber_cm⁻¹": 917, "shift_cm⁻¹": 8.5}]}], "light_atoms_in_r²SCAN": [{"atom": "B#1", "neighbours_Å": {"O#2": 1.373, "O#3": 1.38, "O#4": 1.38}, "principal_axes": [{"axis": "0.42 0.05 0.91", "force_constant_eV/Å²": 47.2, "own_wavenumber_cm⁻¹": 1080, "quartiles_cm⁻¹": [910, 1150, 1330]}, {"axis": "0.28 0.94 -0.19", "force_constant_eV/Å²": 46.1, "own_wavenumber_cm⁻¹": 1067, "quartiles_cm⁻¹": [910, 1120, 1300]}, {"axis": "0.86 -0.33 -0.38", "force_constant_eV/Å²": 8.46, "own_wavenumber_cm⁻¹": 457, "quartiles_cm⁻¹": [250, 470, 560]}]}], "bonds_by_method_Å": {"mean from B#1 to O#2, O#3 and O#4": {"r²SCAN": 1.378, "HSE06": 1.374}}, "host_crystal": {"primitive_cell_Å": ["4.9192 0.0000 0.0000", "-2.4596 4.2602 0.0000", "0.0000 0.0000 5.4160"], "supercell_matrices": {"72 sites": [[-1, -2, -1], [1, 2, -1], [2, 0, -1]]}}, "run_times": ["r²SCAN relaxation, force constants and local modes, in VASP, in the small cell (72 atoms): 5,427 s on 16 vCPUs (Intel Xeon).", "HSE06 relaxation and displacements, in VASP, in the small cell (72 atoms): 3,846 s on 32 vCPUs (Intel Xeon).", "PBEsol relaxation and displacements, in VASP, in the small cell (72 atoms): 1,546 s on 16 vCPUs (AMD EPYC).", "RPBE relaxation and displacements, in VASP, in the small cell (72 atoms): 1,152 s on 16 vCPUs (AMD EPYC).", "r²SCAN single point at another spin, in VASP, in the small cell (72 atoms): 181 s on 16 vCPUs (AMD EPYC)."]}